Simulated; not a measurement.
{"material": "P2/c GdTaO₄(001) on P-4m2 AlGaAs₂(112) [zincblende (110)]", "family": "junctions of semiconductors and insulators", "design": {"substrate": "AlGaAs2", "film": "GdTaO4", "fit": 1}, "method": "One abrupt interface between two stoichiometric slabs in vacuum, at 0 K, with the film strained to the substrate. Indices are on the axes of each space group's standard setting. Each crystal was relaxed beforehand in r²SCAN+rVV10 in VASP. The learned potential PET-MAD ranked its faces and endings, and with D3 chose the arrangement, and but for magnetic metals and some other magnets set the film's thinning and inner displacements and each slab's far face, which DFT holds as they are. r²SCAN+rVV10 in our DFT code (PAW, 480 eV, dipole correction) relaxed up to 6 Å on each side of the interface, and the same atoms of each slab alone, for up to three pairs of endings. The values are those of the pair with the highest work of separation less the cost of its two cuts, which is the potential's less what the bare slabs gain in DFT. Band edges are those of the unstrained bulk crystals in HSE06, plus any spin–orbit shift from r²SCAN in VASP, lined up by the atoms' potentials in each slab's middle, and followed to the interface along any field there.", "check_against_measurements": {"summary": "The valence offsets were compared with published measurements on 103 pairs, whatever face was measured, and the conduction offsets on 40, many of them derived from measured gaps. They were 0.91 and 0.93 eV off (root mean square). Half of the valence offsets were within 0.38 eV, but 19 missed by over 1 eV, and the worst by 3.9 eV. Sorted afterwards, those with a face that is said to be made neutral by a partly filled plane, or with a warning of a field, did no better than predicting no change, and those with a gap of over 6 eV were about 1.2 eV off. The work and the dipole are unchecked. About a fifth of the library was added after this comparison: most of its magnets, ordered alloys and semimetals, every crystal of over 24 atoms, and those with Pr, Nd or a noble gas.", "properties": {"valence offset": {"bar": "missed, with a mean error in a change of 0.92 eV, against a bar of 0.35 and 1.76 for predicting no change", "least_change_taken_as_resolved": "0.95 eV"}, "conduction offset": {"bar": "missed, with a mean error in a change of 0.70 eV, against a bar of 0.35 and 1.42 for predicting no change", "least_change_taken_as_resolved": "0.95 eV"}}}, "known_limit": "Where our DFT code holds a lanthanide's 4f shell in the core, it uses pslibrary's PAW files with an added f projector. That projector was set by agreement with VASP, so a repeat in VASP isn't wholly independent.", "warnings": ["The 4f electrons of Gd are held in the core, as for a trivalent atom, by pslibrary's PAW files with an added f projector that was set by agreement with VASP.", "AlGaAs₂ is a small ordered cell, which stands for a crystal whose mixed atoms are usually disordered. Its gap and band edges may differ from a random one's by a few tenths of an eV.", "Nothing tests how far the two crystals would react in time, or whether this interface could be grown. Other faces, endings or oxygen contents can give very different values."], "caution": "Some of these results are doubtful; see the notes after them.", "substrate": {"formula": "AlGaAs2", "space_group": "P-4m2", "lattice_lengths_A": [3.996, 3.996, 5.672], "face": "(112)", "cells_in_the_ending": 1, "outer_planes_before_relaxing": "AlGaAs₂, AlGaAs₂ at 2.0 Å", "on_the_relaxed_bare_face": "each element's outermost atom lies at a depth of 0.0 Å for As, 0.7 Å for Ga and 0.7 Å for Al", "hse06_gap_eV": 1.75, "r2scan_rvv10_gap_without_spin_orbit_coupling_eV": 1.46, "spin_orbit_coupling_included": true, "bare_ionisation_energy_eV": 5.47, "bare_electron_affinity_eV": 3.72}, "film": {"formula": "GdTaO4", "space_group": "P2/c", "lattice_lengths_A": [5.141, 5.462, 5.326], "face": "(001)", "cells_in_the_ending": 1, "outer_planes_before_relaxing": "O, O at 0.5 Å, GdTa at 1.3 Å, O at 2.1 Å (the cut goes through a plane of O₂, and leaves it partly filled, with O)", "on_the_relaxed_bare_face": "each element's outermost atom lies at a depth of 0.0 Å for O, 1.1 Å for Gd and 1.1 Å for Ta", "note": "The lattice lengths are the unstrained crystal's, and the bare levels the strained film's.", "hse06_gap_eV": 5.6, "r2scan_rvv10_gap_without_spin_orbit_coupling_eV": 4.54, "spin_orbit_coupling_included": true, "bare_ionisation_energy_eV": 8.24, "bare_electron_affinity_eV": 2.64}, "fit": "3 cells of GdTaO₄(001) on 2 of AlGaAs₂(112), with [010] along [1-10], in 90.5 Å² and 214 atoms; the film is strained by +3.8% and +3.5% in the plane and −2.2% along its normal", "values": {"valence_offset_eV": -3.69, "conduction_offset_eV": 0.16, "work_of_separation_J_per_m2": 1.08, "shortest_distance_across_A": 1.79, "interface_dipole_eV": -0.91, "alignment": "straddling (type I), with the lower conduction edge in AlGaAs₂ and the higher valence edge in AlGaAs₂"}, "standard_errors": {}, "definitions": {"valence_offset_eV": "The film's valence edge less the substrate's.", "conduction_offset_eV": "The film's conduction edge less the substrate's.", "work_of_separation_J_per_m2": "The energy to part the interface into two relaxed slabs, with the film still strained.", "shortest_distance_across_A": "The shortest distance between an atom of the substrate and one of the film.", "interface_dipole_eV": "How far joining raises the film's levels against the substrate's, from where a common vacuum level puts them."}, "search": ["the learned potential PET-MAD, with D3's dispersion, relaxed 32 placings, and has a work of separation of 1.10 J/m² for this one", "AlGaAs₂ ends, before relaxing and in one cell of its face, in AlGaAs₂, AlGaAs₂ at 2.0 Å", "GdTaO₄ ends, before relaxing and in one cell of its face, in O, O at 0.5 Å, GdTa at 1.3 Å, O at 2.1 Å (the cut goes through a plane of O₂, and leaves it partly filled, with O)", "AlGaAs₂'s indices are on its ordered cell's axes, and its (112) is the (110) face of its parent zincblende", "the potential has no spin, and was given Y in place of Gd"], "other_endings": [], "bonding": "shortest distance across 1.79 Å (O–Al, the film's atom first); contacts within 1.17 times their covalent radii and 0.7 Å of both atoms' shortest: O–Al 2.2 per nm² at 1.79–1.80 Å, O–Ga 1.1 per nm² at 1.97 Å, Gd–As 4.4 per nm² at 2.88–3.41 Å, Gd–Ga 1.1 per nm² at 3.69 Å", "structure": {"cell_A": [[5.651, 0.0, 0.0], [0.0, 16.013, 0.0], [0.0, 0.0, 53.76]], "symbols": "As Ga Al As As Ga Al As As Ga Al As As Ga Al As As Ga Al As As Ga Al As As Ga Al As As Ga Al As As Ga Al As As Ga Al As As Ga Al As As Ga Al As As Ga Al As As Ga Al As As Ga Al As As Ga Al As As Ga Al As As Ga Al As As Ga Al As As Ga Al As As Ga Al As As Ga Al As O O Gd Ta O O O O Gd Ta O O O O Gd Ta O O O O Gd Ta O O O O Gd Ta O O O O Gd Ta O O O O Gd Ta O O O O Gd Ta O O O O Gd Ta O O O O Gd Ta O O O O Gd Ta O O O O Gd Ta O O O O Gd Ta O O O O Gd Ta O O O O Gd Ta O O O O Gd Ta O O O O Gd Ta O O O O Gd Ta O O O O Gd Ta O O O O Gd Ta O O O O Gd Ta O O", "substrate_atoms": 88, "positions_from_the_learned_potential_A": [[4.04, 1.96, 7.06], [5.23, 3.95, 7.75], [5.23, 7.97, 7.74], [4.07, 5.96, 7.07], [1.42, 7.96, 9.31], [2.84, 1.95, 9.22], [2.84, 5.96, 9.2], [1.42, 3.96, 9.32], [4.21, 5.95, 11.27], [5.63, 7.95, 11.31], [5.64, 3.96, 11.32], [4.22, 1.96, 11.29], [1.41, 3.95, 13.3], [2.83, 5.95, 13.3], [2.83, 1.95, 13.3], [1.41, 7.96, 13.3], [4.24, 1.96, 15.3], [0.0, 3.96, 15.3], [0.0, 7.96, 15.3], [4.24, 5.96, 15.3], [1.41, 7.97, 17.3], [2.83, 1.96, 17.3], [2.83, 5.97, 17.3], [1.41, 3.97, 17.3], [4.24, 5.97, 19.3], [0.0, 7.98, 19.3], [0.0, 3.97, 19.3], [4.24, 1.97, 19.3], [1.41, 3.98, 21.3], [2.83, 5.98, 21.3], [2.83, 1.98, 21.3], [1.41, 7.99, 21.31], [4.22, 1.98, 23.31], [5.64, 3.98, 23.34], [5.61, 7.96, 23.23], [4.19, 5.97, 23.33], [1.46, 7.97, 25.14], [2.71, 2.02, 25.28], [2.8, 5.96, 25.38], [1.32, 4.02, 25.4], [4.09, 6.13, 27.45], [5.45, 0.02, 27.06], [5.36, 4.01, 27.32], [4.03, 1.94, 27.24], [4.04, 9.97, 7.06], [5.23, 11.96, 7.75], [5.23, 15.98, 7.74], [4.07, 13.96, 7.07], [1.42, 15.96, 9.31], [2.84, 9.96, 9.22], [2.84, 13.97, 9.2], [1.42, 11.97, 9.32], [4.21, 13.96, 11.27], [5.63, 15.96, 11.31], [5.64, 11.97, 11.32], [4.22, 9.97, 11.29], [1.41, 11.96, 13.3], [2.83, 13.96, 13.3], [2.83, 9.96, 13.3], [1.41, 15.96, 13.3], [4.24, 9.96, 15.3], [0.0, 11.97, 15.3], [0.0, 15.97, 15.3], [4.24, 13.97, 15.3], [1.41, 15.97, 17.3], [2.83, 9.97, 17.3], [2.83, 13.97, 17.3], [1.41, 11.98, 17.3], [4.24, 13.98, 19.3], [5.65, 15.98, 19.3], [0.0, 11.98, 19.3], [4.24, 9.98, 19.3], [1.41, 11.99, 21.3], [2.83, 13.99, 21.3], [2.83, 9.99, 21.3], [1.41, 15.99, 21.31], [4.26, 9.98, 23.26], [0.02, 12.0, 23.32], [5.64, 15.98, 23.31], [4.22, 13.99, 23.33], [1.45, 15.95, 25.27], [2.87, 9.95, 25.28], [2.89, 13.95, 25.41], [1.49, 11.94, 25.27], [4.36, 13.87, 27.32], [5.31, 8.03, 26.69], [5.62, 11.83, 27.14], [4.12, 9.96, 27.36], [5.62, 8.0, 46.7], [2.35, 4.48, 46.3], [3.88, 5.9, 45.38], [1.11, 3.35, 45.51], [2.18, 7.21, 44.82], [0.09, 4.64, 44.38], [5.12, 7.44, 44.1], [3.12, 4.72, 43.68], [1.25, 6.21, 42.97], [4.36, 3.46, 42.95], [3.11, 7.63, 42.18], [5.07, 4.87, 41.68], [0.14, 7.83, 41.66], [2.09, 5.06, 41.15], [3.9, 6.48, 40.39], [0.85, 3.87, 40.39], [2.0, 7.92, 39.64], [0.21, 5.17, 39.05], [4.98, 2.81, 39.13], [3.19, 5.41, 38.54], [1.28, 6.85, 37.79], [4.34, 4.12, 37.79], [3.09, 2.93, 37.04], [5.06, 5.5, 36.48], [0.12, 3.13, 36.53], [2.09, 5.71, 35.97], [3.9, 7.12, 35.22], [0.85, 4.52, 35.22], [2.0, 3.22, 34.47], [0.15, 5.87, 33.89], [4.91, 3.54, 34.0], [3.08, 6.05, 33.39], [1.17, 7.47, 32.6], [4.34, 4.89, 32.65], [3.02, 3.73, 31.77], [4.99, 6.17, 31.37], [0.28, 3.59, 31.53], [2.04, 6.33, 30.69], [3.73, 7.73, 30.11], [1.56, 4.53, 30.31], [2.87, 3.87, 29.27], [0.21, 4.05, 29.02], [5.62, 2.66, 46.7], [2.35, 15.15, 46.3], [3.88, 0.57, 45.38], [1.11, 14.02, 45.51], [2.18, 1.87, 44.82], [0.09, 15.32, 44.38], [5.12, 2.1, 44.1], [3.12, 15.4, 43.68], [1.25, 0.87, 42.97], [4.36, 14.13, 42.95], [3.11, 2.29, 42.18], [5.07, 15.55, 41.68], [0.14, 2.49, 41.66], [2.09, 15.74, 41.15], [3.9, 1.14, 40.39], [0.85, 14.55, 40.39], [2.0, 2.58, 39.64], [0.21, 15.85, 39.05], [4.98, 13.49, 39.13], [3.19, 0.07, 38.54], [1.28, 1.52, 37.79], [4.34, 14.79, 37.79], [3.09, 13.6, 37.04], [5.06, 0.17, 36.48], [0.12, 13.8, 36.53], [2.09, 0.37, 35.97], [3.9, 1.78, 35.22], [0.85, 15.19, 35.22], [2.0, 13.9, 34.47], [0.18, 0.5, 33.94], [5.03, 14.13, 33.91], [3.2, 0.69, 33.39], [1.39, 2.02, 32.7], [4.41, 15.48, 32.62], [3.09, 14.32, 31.9], [5.34, 0.79, 31.47], [0.08, 14.33, 31.26], [2.42, 1.06, 30.8], [4.29, 2.38, 30.1], [1.26, 15.66, 30.25], [2.23, 14.37, 29.44], [0.32, 0.43, 28.88], [5.62, 13.34, 46.7], [2.35, 9.82, 46.3], [3.88, 11.24, 45.38], [1.11, 8.68, 45.51], [2.18, 12.55, 44.82], [0.09, 9.98, 44.38], [5.12, 12.78, 44.1], [3.12, 10.06, 43.68], [1.25, 11.55, 42.97], [4.36, 8.79, 42.95], [3.11, 12.96, 42.18], [5.07, 10.21, 41.68], [0.14, 13.17, 41.66], [2.09, 10.4, 41.15], [3.9, 11.82, 40.39], [0.85, 9.21, 40.39], [2.0, 13.25, 39.64], [0.21, 10.51, 39.05], [4.98, 8.15, 39.13], [3.19, 10.75, 38.54], [1.28, 12.19, 37.79], [4.34, 9.45, 37.79], [3.09, 8.27, 37.04], [5.06, 10.84, 36.48], [0.12, 8.47, 36.53], [2.09, 11.04, 35.97], [3.9, 12.46, 35.22], [0.85, 9.85, 35.22], [2.0, 8.56, 34.47], [0.17, 11.15, 33.89], [5.01, 8.78, 33.86], [3.15, 11.37, 33.4], [1.28, 12.77, 32.67], [4.31, 10.12, 32.6], [2.99, 8.92, 31.89], [5.19, 11.48, 31.39], [5.57, 9.03, 31.17], [2.32, 11.63, 30.9], [3.93, 13.09, 30.17], [1.07, 10.41, 30.18], [2.01, 9.05, 29.42], [0.51, 11.54, 28.81]], "relaxed_positions_A": [[4.04, 1.96, 7.06], [5.23, 3.95, 7.75], [5.23, 7.97, 7.74], [4.07, 5.96, 7.07], [1.42, 7.96, 9.31], [2.84, 1.95, 9.22], [2.84, 5.96, 9.2], [1.42, 3.96, 9.32], [4.21, 5.95, 11.27], [5.63, 7.95, 11.31], [5.64, 3.96, 11.32], [4.22, 1.96, 11.29], [1.41, 3.95, 13.3], [2.83, 5.95, 13.3], [2.83, 1.95, 13.3], [1.41, 7.96, 13.3], [4.24, 1.96, 15.3], [0.0, 3.96, 15.3], [0.0, 7.96, 15.3], [4.24, 5.96, 15.3], [1.41, 7.97, 17.3], [2.83, 1.96, 17.3], [2.83, 5.97, 17.3], [1.41, 3.97, 17.3], [4.24, 5.97, 19.3], [0.0, 7.98, 19.3], [0.0, 3.97, 19.3], [4.24, 1.97, 19.3], [1.41, 3.98, 21.3], [2.83, 5.98, 21.3], [2.83, 1.98, 21.3], [1.41, 7.99, 21.31], [4.23, 1.99, 23.3], [5.64, 3.99, 23.31], [5.61, 7.97, 23.24], [4.2, 5.97, 23.32], [1.46, 7.98, 25.16], [2.72, 2.03, 25.23], [2.81, 5.97, 25.35], [1.32, 4.03, 25.38], [4.08, 6.12, 27.45], [5.45, 0.06, 27.06], [5.38, 4.03, 27.29], [4.02, 1.97, 27.22], [4.04, 9.97, 7.06], [5.23, 11.96, 7.75], [5.23, 15.98, 7.74], [4.07, 13.96, 7.07], [1.42, 15.96, 9.31], [2.84, 9.96, 9.22], [2.84, 13.97, 9.2], [1.42, 11.97, 9.32], [4.21, 13.96, 11.27], [5.63, 15.96, 11.31], [5.64, 11.97, 11.32], [4.22, 9.97, 11.29], [1.41, 11.96, 13.3], [2.83, 13.96, 13.3], [2.83, 9.96, 13.3], [1.41, 15.96, 13.3], [4.24, 9.96, 15.3], [0.0, 11.97, 15.3], [0.0, 15.97, 15.3], [4.24, 13.97, 15.3], [1.41, 15.97, 17.3], [2.83, 9.97, 17.3], [2.83, 13.97, 17.3], [1.41, 11.98, 17.3], [4.24, 13.98, 19.3], [5.65, 15.98, 19.3], [0.0, 11.98, 19.3], [4.24, 9.98, 19.3], [1.41, 11.99, 21.3], [2.83, 13.99, 21.3], [2.83, 9.99, 21.3], [1.41, 15.99, 21.31], [4.26, 9.99, 23.3], [0.03, 12.0, 23.32], [5.65, 15.97, 23.31], [4.23, 13.98, 23.33], [1.45, 15.96, 25.29], [2.86, 9.96, 25.31], [2.88, 13.96, 25.39], [1.49, 11.95, 25.32], [4.34, 13.92, 27.32], [5.35, 8.01, 26.73], [5.59, 11.87, 27.17], [4.13, 9.93, 27.42], [5.63, 7.98, 46.75], [2.37, 4.46, 46.36], [3.89, 5.88, 45.44], [1.13, 3.33, 45.57], [2.2, 7.19, 44.88], [0.1, 4.62, 44.44], [5.14, 7.42, 44.16], [3.14, 4.71, 43.74], [1.27, 6.19, 43.03], [4.37, 3.44, 43.0], [3.12, 7.61, 42.24], [5.09, 4.85, 41.73], [0.15, 7.81, 41.71], [2.11, 5.05, 41.2], [3.92, 6.46, 40.45], [0.86, 3.86, 40.45], [2.02, 7.9, 39.7], [0.23, 5.16, 39.11], [4.99, 2.8, 39.18], [3.2, 5.39, 38.6], [1.3, 6.84, 37.85], [4.36, 4.1, 37.85], [3.11, 2.91, 37.09], [5.08, 5.49, 36.53], [0.14, 3.11, 36.59], [2.11, 5.69, 36.03], [3.92, 7.1, 35.28], [0.86, 4.5, 35.28], [2.02, 3.2, 34.53], [0.17, 5.85, 33.97], [4.96, 3.52, 34.04], [3.1, 6.02, 33.43], [1.18, 7.45, 32.6], [4.37, 4.88, 32.67], [3.05, 3.74, 31.81], [5.0, 6.19, 31.43], [0.31, 3.61, 31.53], [2.04, 6.34, 30.67], [3.72, 7.78, 30.04], [1.58, 4.54, 30.3], [2.91, 3.86, 29.31], [0.26, 4.06, 29.0], [5.63, 2.65, 46.75], [2.37, 15.14, 46.36], [3.89, 0.55, 45.44], [1.13, 14.0, 45.57], [2.2, 1.86, 44.88], [0.1, 15.3, 44.44], [5.14, 2.09, 44.16], [3.14, 15.38, 43.74], [1.27, 0.85, 43.03], [4.37, 14.11, 43.0], [3.12, 2.27, 42.24], [5.09, 15.53, 41.73], [0.15, 2.47, 41.71], [2.11, 15.72, 41.2], [3.92, 1.12, 40.45], [0.86, 14.53, 40.45], [2.02, 2.56, 39.7], [0.23, 15.83, 39.11], [4.99, 13.47, 39.18], [3.2, 0.05, 38.6], [1.3, 1.5, 37.85], [4.36, 14.77, 37.85], [3.11, 13.59, 37.09], [5.08, 0.15, 36.53], [0.14, 13.79, 36.59], [2.11, 0.35, 36.03], [3.92, 1.77, 35.28], [0.86, 15.17, 35.28], [2.02, 13.88, 34.53], [0.2, 0.48, 34.01], [5.05, 14.12, 33.97], [3.21, 0.65, 33.45], [1.4, 2.01, 32.72], [4.43, 15.45, 32.67], [3.12, 14.29, 31.93], [5.36, 0.78, 31.53], [0.1, 14.33, 31.3], [2.44, 1.03, 30.84], [4.35, 2.34, 30.06], [1.25, 15.66, 30.26], [2.21, 14.36, 29.47], [0.3, 0.47, 28.93], [5.63, 13.32, 46.75], [2.37, 9.8, 46.36], [3.89, 11.22, 45.44], [1.13, 8.67, 45.57], [2.2, 12.53, 44.88], [0.1, 9.96, 44.44], [5.14, 12.76, 44.16], [3.14, 10.04, 43.74], [1.27, 11.53, 43.03], [4.37, 8.78, 43.0], [3.12, 12.95, 42.24], [5.09, 10.19, 41.73], [0.15, 13.15, 41.71], [2.11, 10.38, 41.2], [3.92, 11.8, 40.45], [0.86, 9.19, 40.45], [2.02, 13.24, 39.7], [0.23, 10.49, 39.11], [4.99, 8.13, 39.18], [3.2, 10.73, 38.6], [1.3, 12.17, 37.85], [4.36, 9.44, 37.85], [3.11, 8.25, 37.09], [5.08, 10.82, 36.53], [0.14, 8.45, 36.59], [2.11, 11.03, 36.03], [3.92, 12.44, 35.28], [0.86, 9.84, 35.28], [2.02, 8.54, 34.53], [0.18, 11.14, 33.97], [5.02, 8.77, 33.94], [3.16, 11.34, 33.45], [1.29, 12.76, 32.69], [4.32, 10.09, 32.65], [3.01, 8.92, 31.93], [5.2, 11.48, 31.48], [5.58, 9.05, 31.24], [2.32, 11.6, 30.91], [3.96, 13.07, 30.14], [1.0, 10.45, 30.19], [1.92, 9.09, 29.41], [0.4, 11.66, 28.9]], "largest_force_eV_per_A": 0.06}, "notes_on_the_results": {"warnings": ["In the slab of GdTaO₄, the elements' potentials have shifted from the bulk's by amounts that differ by 0.44 eV, and their mean places its edges.", "GdTaO₄'s bare levels, and so the dipole, are those of its partly filled plane, and may be far from a real surface's. So may the line-up, where the crystals hardly bond.", "The joined cell has rearranged, moving an atom of O in GdTaO₄ by 2.4 Å, and another search could end elsewhere.", "Alone, the slab of GdTaO₄ has rearranged, moving an atom of O by 2.3 Å. Its bare levels are that slab's, and the work is measured against it."]}, "run_times": ["structure search with the learned potential PET-MAD and D3 (214 atoms): 476 s on 16 vCPUs (AMD EPYC).", "r²SCAN+rVV10 potentials and edges of a bulk crystal in our DFT code (4 atoms): 7 s on 16 vCPUs (Intel Xeon).", "HSE06 band edges of a bulk crystal in our DFT code (4 atoms): 9 s on 16 vCPUs (AMD EPYC).", "r²SCAN+rVV10 potentials and edges of a bulk crystal in our DFT code (12 atoms): 5 s on 16 vCPUs (AMD EPYC).", "HSE06 band edges of a bulk crystal in our DFT code (12 atoms): 31 s on 16 vCPUs (AMD EPYC).", "r²SCAN+rVV10 relaxation of a slab in our DFT code, 4 runs (126 to 214 atoms): 666 to 10,805 s each on 16 vCPUs (AMD EPYC, Intel Xeon).", "r²SCAN+rVV10 single point of a slab in our DFT code, 2 runs (126 to 214 atoms): 178 to 2,378 s each on 16 vCPUs (AMD EPYC).", "r²SCAN+rVV10 relaxation of a slab in our DFT code (88 atoms): 231 s on 16 vCPUs (Intel Xeon).", "r²SCAN+rVV10 single point of a slab in our DFT code (88 atoms): 52 s on 16 vCPUs (AMD EPYC)."]}